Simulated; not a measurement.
{"formula": "ThAg2P2", "space_group": "P-3m1", "property": "band gap", "method": {"name": "HSE06, without phonons or spin–orbit coupling, but for the values that name the coupling", "program": "dft", "known_error": "In our tests on 80 compounds of Cu or Ag, HSE06 missed the measured gap by 0.35 eV on average, and was usually too narrow."}, "notes": ["The change that spin–orbit coupling makes to the gap is from HSE06 made self-consistent with it."], "values": {"band_gap_eV": 1.4, "gap_type": "indirect", "valence_top_at": "Γ", "conduction_bottom_at": "L", "least_direct_gap_eV": 1.8, "least_direct_gap_at": "L", "band_gap_with_spin_orbit_eV": 1.34, "least_direct_gap_with_spin_orbit_eV": 1.78}, "structure": {"cell": {"a": 4.244, "c": 6.756}, "sites": [["Th", "1a", 0, 0, 0], ["Ag", "2d", "1/3", "2/3", 0.3703], ["P", "2d", "1/3", "2/3", 0.7664]], "relaxed_in": "r²SCAN", "starting_structure": "a guess, made by putting other elements into another crystal's structure, and relaxing or resizing it with learned potentials"}, "ground_state": {"method": "r²SCAN", "program": "dft", "energy_above_hull_meV_per_atom": 2, "band_gap_eV": 1.24, "band_gap_with_spin_orbit_eV": 1.2, "magnetic_order": "none"}, "run_times": {"this_property": ["HSE06 single point with band energies, 2 runs (5 atoms): 5 s (36 k-points, bands at 1 k-point) and 15 s (196 k-points, bands at 6 k-points) on 16 vCPUs (AMD EPYC).", "HSE06+SOC single point with band energies (5 atoms, 36 k-points, bands at 1 k-point): 23 s on 16 vCPUs (AMD EPYC).", "Together these used 11 vCPU-minutes."]}}